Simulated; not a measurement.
{"series": "added HX (1.5 per nm², or 2/3 for each (1×1) cell of the unreconstructed face), on hydroxylated monoclinic ZrO₂(-111), with 4.5 bridging OH per nm²", "what_changes": "the halogen X", "about": "These values are gathered from the members' own records, and the series may have further members that aren't given here. A pair of members is compared in the methods that have both. The methods disagree on it if two put it in opposite orders, each by more than any stated margin, and it's otherwise too close to tell if one is within that margin. Signs are counted likewise. A percentage is null where the mean size is within the margin. Agreement between methods doesn't show that they're right.", "quantities": [{"quantity": "the mean energy of HX(g) → HX(surface, split or whole), in eV", "methods_and_checks": ["r²SCAN+rVV10, on the lowest structures that a search on learned potentials and DFT's relaxations found. A mean or a change counts from the starting surface. RPBE, rev-vdW-DF2 and HSE06 are single points on the r²SCAN+rVV10 structures and lattice, and of those only rev-vdW-DF2 has dispersion. The cell keeps the untreated lattice, so a modified layer can be strained. Energies have no zero-point, thermal or spin–orbit terms, and none is a barrier. These values haven't been checked against measurements."], "members": [{"member": "F", "note": "Back bonds broken in the cell: 4 (4 of them to the starting surface's bridging OH, NHₓ or F). Added atoms that lie beneath a neighbour, other than H on N, O or a halogen: 0. Still whole: 0 of the 2 HF. New bonds among the surface's own atoms: 1 Zr–O. Formed, and still on the surface: 2 H₂O (2 bonded to an atom of the surface).", "r²SCAN+rVV10": -1.82, "RPBE": -1.39, "rev-vdW-DF2": -1.68, "HSE06": -1.71}, {"member": "Cl", "note": "Back bonds broken in the cell: 4 (4 of them to the starting surface's bridging OH, NHₓ or F). Added atoms that lie beneath a neighbour, other than H on N, O or a halogen: 0. Still whole: 0 of the 2 HCl. New bonds among the surface's own atoms: 1 Zr–O. Formed, and still on the surface: 2 H₂O (2 bonded to an atom of the surface).", "r²SCAN+rVV10": -1.84, "RPBE": -1.2, "rev-vdW-DF2": -1.65, "HSE06": -1.63}], "agreement": {"margin": 0.03, "all methods": {"on_each_member's_sign": {"agree": 2, "disagree": 0}, "on_each_pair's_order": {"agree": 0, "disagree": 0, "too_close_to_tell": 1}}, "RPBE against r²SCAN+rVV10": {"on_each_member's_sign": {"agree": 2, "disagree": 0}, "on_each_pair's_order": {"agree": 0, "disagree": 0, "too_close_to_tell": 1}, "mean_difference": 0.535, "mean_absolute_difference_as_percent_of_the_mean_size": 29.2, "mean_absolute_difference_in_changes_between_members_as_percent_of_their_mean_size": null}, "rev-vdW-DF2 against r²SCAN+rVV10": {"on_each_member's_sign": {"agree": 2, "disagree": 0}, "on_each_pair's_order": {"agree": 0, "disagree": 0, "too_close_to_tell": 1}, "mean_difference": 0.165, "mean_absolute_difference_as_percent_of_the_mean_size": 9.0, "mean_absolute_difference_in_changes_between_members_as_percent_of_their_mean_size": null}, "HSE06 against r²SCAN+rVV10": {"on_each_member's_sign": {"agree": 2, "disagree": 0}, "on_each_pair's_order": {"agree": 0, "disagree": 0, "too_close_to_tell": 1}, "mean_difference": 0.16, "mean_absolute_difference_as_percent_of_the_mean_size": 8.7, "mean_absolute_difference_in_changes_between_members_as_percent_of_their_mean_size": null}}}, {"quantity": "the rise of the vacuum level over the slab's inside, in eV", "methods_and_checks": ["r²SCAN+rVV10, on the lowest structures that a search on learned potentials and DFT's relaxations found. A mean or a change counts from the starting surface. RPBE, rev-vdW-DF2 and HSE06 are single points on the r²SCAN+rVV10 structures and lattice, and of those only rev-vdW-DF2 has dispersion. The cell keeps the untreated lattice, so a modified layer can be strained. Energies have no zero-point, thermal or spin–orbit terms, and none is a barrier. These values haven't been checked against measurements. A rebuilt layer's shift of levels depends on the structure that its search ended in, which all the methods share. In 76 such layers a second search moved it by a mean 22% (0.24 eV) in r²SCAN+rVV10, and by up to 2 eV, with a change of sign. It moved 78 plain overlayers' shifts by a mean 4%, and seven of those by 0.05 to 0.5 eV."], "members": [{"member": "F", "r²SCAN+rVV10": 0.3, "RPBE": 0.28, "rev-vdW-DF2": 0.26, "HSE06": 0.35}, {"member": "Cl", "r²SCAN+rVV10": 0.48, "RPBE": 0.5, "rev-vdW-DF2": 0.45, "HSE06": 0.51}], "agreement": {"margin": 0.03, "all methods": {"on_each_member's_sign": {"agree": 2, "disagree": 0}, "on_each_pair's_order": {"agree": 1, "disagree": 0}}, "RPBE against r²SCAN+rVV10": {"on_each_member's_sign": {"agree": 2, "disagree": 0}, "on_each_pair's_order": {"agree": 1, "disagree": 0}, "mean_difference": 0.0, "mean_absolute_difference_as_percent_of_the_mean_size": 5.1, "mean_absolute_difference_in_changes_between_members_as_percent_of_their_mean_size": 22.2}, "rev-vdW-DF2 against r²SCAN+rVV10": {"on_each_member's_sign": {"agree": 2, "disagree": 0}, "on_each_pair's_order": {"agree": 1, "disagree": 0}, "mean_difference": -0.035, "mean_absolute_difference_as_percent_of_the_mean_size": 9.0, "mean_absolute_difference_in_changes_between_members_as_percent_of_their_mean_size": 5.6}, "HSE06 against r²SCAN+rVV10": {"on_each_member's_sign": {"agree": 2, "disagree": 0}, "on_each_pair's_order": {"agree": 1, "disagree": 0}, "mean_difference": 0.04, "mean_absolute_difference_as_percent_of_the_mean_size": 10.3, "mean_absolute_difference_in_changes_between_members_as_percent_of_their_mean_size": 11.1}}}, {"quantity": "the energy to take off H₂O(g), in eV", "methods_and_checks": ["r²SCAN+rVV10. Each value is one local removal from the lowest structure that a search found, with ligands from within 5 Å. What stays behind was only relaxed, so a value is an upper bound, and can jump by several eV between members with the atom that was within reach and how well its hole heals. All the methods share those structures, so their agreement doesn't make such a jump a trend in etching. None has been checked against a measurement. RPBE, rev-vdW-DF2 and HSE06 are single points on the r²SCAN+rVV10 structures and lattice, and of those only rev-vdW-DF2 has dispersion. The cell keeps the untreated lattice, so a modified layer can be strained. Energies have no zero-point, thermal or spin–orbit terms, and none is a barrier."], "members": [{"member": "F", "note": "Bonds cut: 2 Zr–O and 1 O–H. It had 1 of its 2 ligands, and took 1 from other atoms.", "r²SCAN+rVV10": 1.27, "RPBE": 0.73, "rev-vdW-DF2": 1.15, "HSE06": 1.09}, {"member": "Cl", "note": "Bonds cut: 1 Zr–O. It had 2 of its 2 ligands already.", "r²SCAN+rVV10": 1.18, "RPBE": 0.74, "rev-vdW-DF2": 1.07, "HSE06": 1.03}], "agreement": {"margin": 0.03, "all methods": {"on_each_member's_sign": {"agree": 2, "disagree": 0}, "on_each_pair's_order": {"agree": 0, "disagree": 0, "too_close_to_tell": 1}}, "RPBE against r²SCAN+rVV10": {"on_each_member's_sign": {"agree": 2, "disagree": 0}, "on_each_pair's_order": {"agree": 0, "disagree": 0, "too_close_to_tell": 1}, "mean_difference": -0.49, "mean_absolute_difference_as_percent_of_the_mean_size": 40.0, "mean_absolute_difference_in_changes_between_members_as_percent_of_their_mean_size": 111.1}, "rev-vdW-DF2 against r²SCAN+rVV10": {"on_each_member's_sign": {"agree": 2, "disagree": 0}, "on_each_pair's_order": {"agree": 1, "disagree": 0}, "mean_difference": -0.115, "mean_absolute_difference_as_percent_of_the_mean_size": 9.4, "mean_absolute_difference_in_changes_between_members_as_percent_of_their_mean_size": 11.1}, "HSE06 against r²SCAN+rVV10": {"on_each_member's_sign": {"agree": 2, "disagree": 0}, "on_each_pair's_order": {"agree": 1, "disagree": 0}, "mean_difference": -0.165, "mean_absolute_difference_as_percent_of_the_mean_size": 13.5, "mean_absolute_difference_in_changes_between_members_as_percent_of_their_mean_size": 33.3}}}]}